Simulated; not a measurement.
{"series": "Covers on the 0.62 nm (111) film of Cu (fcc)", "what_changes": "the element on its upper face, at 9.0 atoms per nm²", "about": "These values are gathered from the members' own records, and the series may have further members that aren't given here. A pair of members is compared in the methods that have both. The methods disagree on it if two put it in opposite orders, each by more than any stated margin, and it's otherwise too close to tell if one is within that margin. Signs are counted likewise. A percentage is null where the mean size is within the margin. Agreement between methods doesn't show that they're right.", "quantities": [{"quantity": "the change in the ballistic conductance along [10-1], in % of the bare film's", "methods_and_checks": ["Plane-wave DFT in VASP, for perfect, free-standing cuts through the crystal, relaxed in r²SCAN, and scaled to each other method's lattice. The cover has one atom in every 2 repeats of the bare film, or 9.0 per nm². It's perfectly ordered, so it changes the bands but scatters nothing. Its atoms lie 2.5 Å apart, in rows that are 4.4 Å apart and run at 60° to [10-1] and 30° to [1-21]. Sizes are nominal. The ballistic conductance counts the open channels at 300 K, and isn't a resistivity. It hasn't been checked against measurements."], "members": [{"member": "Cl", "note": "Cl atoms this close in their rows probably repel one another, so they bind more weakly than in a sparser cover, and their overlap may be much of the change in conductance.", "r²SCAN": -34.0, "PBEsol": -33.0, "RPBE": -28.0}, {"member": "F", "r²SCAN": -40.0, "PBEsol": -40.0, "RPBE": -39.0}, {"member": "H", "r²SCAN": -52.0, "PBEsol": -51.0, "RPBE": -49.0}, {"member": "N", "note": "In r²SCAN the cover is unstable to its molecules at this coverage.", "r²SCAN": -48.0, "PBEsol": -49.0, "RPBE": -47.0}, {"member": "O", "note": "It has moments in r²SCAN, unlike the bulk in these runs. r²SCAN tends to overestimate a metal's moments, so they may be too large or spurious. The methods differ by over half on the largest moment, which is part of their spread.", "r²SCAN": -50.0, "PBEsol": -42.0, "RPBE": -46.0}], "agreement": {"margin": 3.0, "all methods": {"on_each_member's_sign": {"agree": 5, "disagree": 0}, "on_each_pair's_order": {"agree": 6, "disagree": 0, "too_close_to_tell": 4}}, "PBEsol against r²SCAN": {"on_each_member's_sign": {"agree": 5, "disagree": 0}, "on_each_pair's_order": {"agree": 6, "disagree": 0, "too_close_to_tell": 4}, "mean_difference": 1.8, "mean_absolute_difference_as_percent_of_the_mean_size": 4.9, "mean_absolute_difference_in_changes_between_members_as_percent_of_their_mean_size": 41.3}, "RPBE against r²SCAN": {"on_each_member's_sign": {"agree": 5, "disagree": 0}, "on_each_pair's_order": {"agree": 7, "disagree": 0, "too_close_to_tell": 3}, "mean_difference": 3.0, "mean_absolute_difference_as_percent_of_the_mean_size": 6.7, "mean_absolute_difference_in_changes_between_members_as_percent_of_their_mean_size": 28.3}}}, {"quantity": "the change in the ballistic conductance along [1-21], in % of the bare film's", "methods_and_checks": ["Plane-wave DFT in VASP, for perfect, free-standing cuts through the crystal, relaxed in r²SCAN, and scaled to each other method's lattice. The cover has one atom in every 2 repeats of the bare film, or 9.0 per nm². It's perfectly ordered, so it changes the bands but scatters nothing. Its atoms lie 2.5 Å apart, in rows that are 4.4 Å apart and run at 60° to [10-1] and 30° to [1-21]. Sizes are nominal. The ballistic conductance counts the open channels at 300 K, and isn't a resistivity. It hasn't been checked against measurements."], "members": [{"member": "Cl", "note": "Cl atoms this close in their rows probably repel one another, so they bind more weakly than in a sparser cover, and their overlap may be much of the change in conductance.", "r²SCAN": -11.0, "PBEsol": -9.0, "RPBE": -4.0}, {"member": "F", "r²SCAN": -20.0, "PBEsol": -20.0, "RPBE": -19.0}, {"member": "H", "r²SCAN": -38.0, "PBEsol": -38.0, "RPBE": -34.0}, {"member": "N", "note": "In r²SCAN the cover is unstable to its molecules at this coverage.", "r²SCAN": -36.0, "PBEsol": -38.0, "RPBE": -33.0}, {"member": "O", "note": "It has moments in r²SCAN, unlike the bulk in these runs. r²SCAN tends to overestimate a metal's moments, so they may be too large or spurious. The methods differ by over half on the largest moment, which is part of their spread.", "r²SCAN": -35.0, "PBEsol": -22.0, "RPBE": -28.0}], "agreement": {"margin": 3.0, "all methods": {"on_each_member's_sign": {"agree": 5, "disagree": 0}, "on_each_pair's_order": {"agree": 6, "disagree": 0, "too_close_to_tell": 4}}, "PBEsol against r²SCAN": {"on_each_member's_sign": {"agree": 5, "disagree": 0}, "on_each_pair's_order": {"agree": 6, "disagree": 0, "too_close_to_tell": 4}, "mean_difference": 2.6, "mean_absolute_difference_as_percent_of_the_mean_size": 12.1, "mean_absolute_difference_in_changes_between_members_as_percent_of_their_mean_size": 45.7}, "RPBE against r²SCAN": {"on_each_member's_sign": {"agree": 5, "disagree": 0}, "on_each_pair's_order": {"agree": 7, "disagree": 0, "too_close_to_tell": 3}, "mean_difference": 4.4, "mean_absolute_difference_as_percent_of_the_mean_size": 15.7, "mean_absolute_difference_in_changes_between_members_as_percent_of_their_mean_size": 22.9}}}]}